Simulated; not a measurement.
{"material": "F-43m GaSb(110) on P-4m2 InGaAs₂(100) [zincblende (110)]", "family": "junctions of semiconductors and insulators", "design": {"substrate": "InGaAs2", "film": "GaSb", "fit": 1}, "method": "One abrupt interface between two stoichiometric slabs in vacuum, at 0 K, with the film strained to the substrate. Indices are on the axes of each space group's standard setting. Each crystal was relaxed beforehand in r²SCAN+rVV10 in VASP. The learned potential PET-MAD ranked its faces and endings, and with D3 chose the arrangement, and but for magnetic metals and some other magnets set the film's thinning and inner displacements and each slab's far face, which DFT holds as they are. r²SCAN+rVV10 in our DFT code (PAW, 480 eV, dipole correction) relaxed up to 6 Å on each side of the interface, and the same atoms of each slab alone, for up to three pairs of endings. The values are those of the pair with the highest work of separation less the cost of its two cuts, which is the potential's less what the bare slabs gain in DFT. Band edges are those of the unstrained bulk crystals in HSE06, plus any spin–orbit shift from r²SCAN in VASP, lined up by the atoms' potentials in each slab's middle, and followed to the interface along any field there.", "check_against_measurements": {"summary": "The valence offsets were compared with published measurements on 103 pairs, whatever face was measured, and the conduction offsets on 40, many of them derived from measured gaps. They were 0.91 and 0.93 eV off (root mean square). Half of the valence offsets were within 0.38 eV, but 19 missed by over 1 eV, and the worst by 3.9 eV. Sorted afterwards, those with a face that is said to be made neutral by a partly filled plane, or with a warning of a field, did no better than predicting no change, and those with a gap of over 6 eV were about 1.2 eV off. The work and the dipole are unchecked. About a fifth of the library was added after this comparison: most of its magnets, ordered alloys and semimetals, every crystal of over 24 atoms, and those with Pr, Nd or a noble gas.", "properties": {"valence offset": {"bar": "missed, with a mean error in a change of 0.92 eV, against a bar of 0.35 and 1.76 for predicting no change", "least_change_taken_as_resolved": "0.95 eV"}, "conduction offset": {"bar": "missed, with a mean error in a change of 0.70 eV, against a bar of 0.35 and 1.42 for predicting no change", "least_change_taken_as_resolved": "0.95 eV"}}}, "known_limit": "Our DFT code often warns that a k-mesh, which is shifted off Γ, lacks the crystal's symmetry. For 107 bulk crystals with that warning, the HSE06 gaps were within 0.1 eV of VASP's. Its effect on the slabs is untested.", "warnings": ["Under this face, InGaAs₂'s ordered cell has planes with unlike shares of In and Ga, where a random alloy's are alike. So its bare levels and the values belong to this ordering and ending, and needn't be the alloy's.", "InGaAs₂ is a small ordered cell, which stands for a crystal whose mixed atoms are usually disordered. Its gap and band edges may differ from a random one's by a few tenths of an eV.", "Nothing tests how far the two crystals would react in time, or whether this interface could be grown. Other faces, endings or oxygen contents can give very different values."], "caution": "Some of these results are doubtful; see the notes after them.", "substrate": {"formula": "InGaAs2", "space_group": "P-4m2", "lattice_lengths_A": [4.129, 4.129, 5.929], "face": "(100)", "cells_in_the_ending": 1, "outer_planes_before_relaxing": "GaAs, InAs at 2.1 Å", "on_the_relaxed_bare_face": "each element's outermost atom lies at a depth of 0.0 Å for As, 0.8 Å for Ga and 2.2 Å for In", "hse06_gap_eV": 0.56, "r2scan_rvv10_gap_without_spin_orbit_coupling_eV": 0.33, "spin_orbit_coupling_included": true, "bare_ionisation_energy_eV": 5.18, "bare_electron_affinity_eV": 4.62}, "film": {"formula": "GaSb", "space_group": "F-43m", "lattice_lengths_A": [6.11, 6.11, 6.11], "face": "(110)", "cells_in_the_ending": 1, "outer_planes_before_relaxing": "GaSb, GaSb at 2.2 Å", "on_the_relaxed_bare_face": "each element's outermost atom lies at a depth of 0.0 Å for Sb and 0.8 Å for Ga", "note": "The lattice lengths are the unstrained crystal's, and the bare levels the strained film's.", "hse06_gap_eV": 0.61, "r2scan_rvv10_gap_without_spin_orbit_coupling_eV": 0.49, "spin_orbit_coupling_included": true, "bare_ionisation_energy_eV": 4.46, "bare_electron_affinity_eV": 3.85}, "fit": "1 cell of GaSb(110) on 1 of InGaAs₂(100), with [1-10] along [010], in 24.5 Å² and 46 atoms; the film is strained by −3.0% and −4.4% in the plane and +2.3% along its normal", "values": {"valence_offset_eV": 0.55, "conduction_offset_eV": 0.61, "work_of_separation_J_per_m2": 1.48, "shortest_distance_across_A": 2.44, "interface_dipole_eV": -0.17, "alignment": "staggered (type II), with the lower conduction edge in InGaAs₂ and the higher valence edge in GaSb"}, "standard_errors": {"valence_offset_eV": 0.2, "conduction_offset_eV": 0.2, "interface_dipole_eV": 0.2}, "definitions": {"valence_offset_eV": "The film's valence edge less the substrate's.", "conduction_offset_eV": "The film's conduction edge less the substrate's.", "work_of_separation_J_per_m2": "The energy to part the interface into two relaxed slabs, with the film still strained.", "shortest_distance_across_A": "The shortest distance between an atom of the substrate and one of the film.", "interface_dipole_eV": "How far joining raises the film's levels against the substrate's, from where a common vacuum level puts them.", "standard_errors": "Rough allowances for tied endings, a field in a slab, charge in r²SCAN's bands or a semimetal's gap on the k-mesh. They aren't statistical, and leave out the method's own error."}, "search": ["the learned potential PET-MAD, with D3's dispersion, relaxed 32 placings of 2 pairs of endings, and has a work of separation of 1.48 J/m² for this one", "InGaAs₂ ends, before relaxing and in one cell of its face, in GaAs, InAs at 2.1 Å", "GaSb ends, before relaxing and in one cell of its face, in GaSb, GaSb at 2.2 Å", "InGaAs₂'s indices are on its ordered cell's axes, and its (100) is the (110) face of its parent zincblende"], "other_endings": ["in the same DFT with InGaAs₂ ending in InAs, GaAs at 2.1 Å, which ranks 0.09 J/m² behind: valence offset +0.55 eV, conduction offset +0.60 eV, dipole +0.04 eV and work of separation 1.40 J/m², with a bare ionisation energy of 4.96 eV for InGaAs₂ and Ga–As nearest across (its joined cell's furthest atom, of Ga, moved 0.08 Å; less sure, for charge in r²SCAN's own bands)"], "bonding": "shortest distance across 2.44 Å (Ga–As, the film's atom first); contacts within 1.17 times their covalent radii and 0.7 Å of both atoms' shortest: Ga–As 4.1 per nm² at 2.44 Å, Sb–Ga 4.1 per nm² at 2.64 Å", "structure": {"cell_A": [[4.129, 0.0, 0.0], [0.0, 5.929, 0.0], [0.0, 0.0, 60.48]], "symbols": "In As Ga As In As Ga As In As Ga As In As Ga As In As Ga As In As Ga As Ga Sb Ga Sb Ga Sb Ga Sb Ga Sb Ga Sb Ga Sb Ga Sb Ga Sb Ga Sb Ga Sb", "substrate_atoms": 24, "positions_from_the_learned_potential_A": [[4.12, 5.51, 7.2], [2.06, 4.1, 6.56], [2.07, 2.98, 8.76], [0.0, 1.6, 8.8], [0.0, 5.92, 10.9], [2.06, 4.31, 10.87], [2.06, 2.96, 12.95], [0.0, 1.6, 12.95], [0.0, 0.0, 15.01], [2.06, 4.33, 15.01], [2.06, 2.96, 17.07], [0.0, 1.6, 17.07], [0.0, 0.0, 19.14], [2.06, 4.33, 19.14], [2.06, 2.96, 21.2], [0.0, 1.6, 21.2], [0.0, 0.0, 23.27], [2.06, 4.33, 23.27], [2.06, 2.95, 25.31], [4.13, 1.59, 25.35], [4.13, 0.0, 27.42], [2.06, 4.33, 27.36], [2.06, 2.98, 29.39], [4.13, 1.62, 29.51], [4.12, 5.65, 53.1], [2.06, 4.35, 53.92], [2.06, 3.21, 51.51], [4.13, 1.63, 51.34], [0.0, 0.19, 49.16], [2.06, 4.56, 49.21], [2.06, 3.17, 46.97], [4.13, 1.62, 46.97], [0.0, 0.21, 44.76], [2.06, 4.59, 44.76], [2.06, 3.17, 42.55], [4.13, 1.62, 42.55], [0.0, 0.21, 40.34], [2.06, 4.59, 40.34], [2.06, 3.17, 38.13], [4.13, 1.62, 38.13], [0.0, 0.21, 35.93], [2.06, 4.59, 35.93], [2.06, 3.18, 33.71], [4.13, 1.63, 33.73], [4.12, 0.23, 31.5], [2.06, 4.58, 31.5]], "relaxed_positions_A": [[4.12, 5.51, 7.2], [2.06, 4.1, 6.56], [2.07, 2.98, 8.76], [0.0, 1.6, 8.8], [0.0, 5.92, 10.9], [2.06, 4.31, 10.87], [2.06, 2.96, 12.95], [0.0, 1.6, 12.95], [0.0, 0.0, 15.01], [2.06, 4.33, 15.01], [2.06, 2.96, 17.07], [0.0, 1.6, 17.07], [0.0, 0.0, 19.14], [2.06, 4.33, 19.14], [2.06, 2.96, 21.2], [0.0, 1.6, 21.2], [0.0, 0.0, 23.27], [2.06, 4.33, 23.27], [2.06, 2.96, 25.31], [4.13, 1.59, 25.35], [4.12, 0.0, 27.44], [2.06, 4.33, 27.35], [2.06, 2.98, 29.4], [4.12, 1.62, 29.51], [4.12, 5.66, 53.11], [2.06, 4.35, 53.94], [2.06, 3.21, 51.53], [4.12, 1.63, 51.35], [-0.0, 0.19, 49.17], [2.06, 4.57, 49.23], [2.06, 3.18, 46.99], [4.13, 1.63, 46.99], [-0.0, 0.21, 44.78], [2.06, 4.59, 44.78], [2.06, 3.18, 42.57], [4.13, 1.63, 42.57], [-0.0, 0.21, 40.36], [2.06, 4.59, 40.36], [2.06, 3.18, 38.15], [4.13, 1.63, 38.15], [-0.0, 0.21, 35.94], [2.06, 4.59, 35.94], [2.06, 3.19, 33.72], [4.13, 1.63, 33.73], [4.12, 0.22, 31.51], [2.06, 4.58, 31.5]], "largest_force_eV_per_A": 0.015}, "notes_on_the_results": {"warnings": ["In r²SCAN's narrower gaps the two crystals' bands overlap, so charge that passes between them may make the offsets too small."]}, "run_times": ["structure search with the learned potential PET-MAD and D3 (46 atoms): 117 s on 16 vCPUs (AMD EPYC).", "r²SCAN+rVV10 potentials and edges of a bulk crystal in our DFT code, 2 runs (2 to 4 atoms): 4 to 6 s each on 16 vCPUs (AMD EPYC).", "HSE06 band edges of a bulk crystal in our DFT code, 2 runs (2 to 4 atoms): 7 to 8 s each on 16 vCPUs (AMD EPYC).", "r²SCAN+rVV10 relaxation of a slab in our DFT code, 5 runs (22 to 46 atoms): 28 to 252 s each on 16 vCPUs (Intel Xeon).", "r²SCAN+rVV10 single point of a slab in our DFT code, 5 runs (22 to 46 atoms): 23 to 89 s each on 16 vCPUs (Intel Xeon)."]}